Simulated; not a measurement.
{"material": "I4/mmm Mn₃Ga(001) on P-4m2 InGaP₂(100) [zincblende (110)]", "family": "metals on semiconductors and insulators", "design": {"substrate": "InGaP2", "film": "Mn3Ga", "fit": 1}, "method": "One abrupt interface between two stoichiometric slabs in vacuum, at 0 K, with the film strained to the substrate. Indices are on the axes of each space group's standard setting. Each crystal was relaxed beforehand in r²SCAN+rVV10 in VASP. The learned potential PET-MAD ranked its faces and endings, and with D3 chose the arrangement, and but for magnetic metals and some other magnets set the film's thinning and inner displacements and each slab's far face, which DFT holds as they are. r²SCAN+rVV10 in our DFT code (PAW, 480 eV, dipole correction) relaxed up to 6 Å on each side of the interface, and the same atoms of each slab alone, for up to three pairs of endings. The values are those of the pair with the highest work of separation less the cost of its two cuts, which is the potential's less what the bare slabs gain in DFT. Band edges are those of the unstrained bulk crystals in HSE06, plus any spin–orbit shift from r²SCAN in VASP, lined up by the atoms' potentials in each slab's middle, and followed to the interface along any field there.", "check_against_measurements": {"summary": "The barriers were compared with published measurements on 249 pairs, whatever face was measured and with a pair's two barriers related by its measured gap, and were 0.45 eV off for electrons and 0.53 for holes (root mean square), with the largest misses on wide gaps. Their differences between two substrates under one metal beat predicting none, though for electrons only narrowly without the gaps of over 5 eV, but those between two metals on one substrate didn't: they were 0.44 eV off against 0.38, though 70% of those measured at 0.2 eV or more had the right sign. The works were compared with those of 62 pairs, mostly from liquid drops on ceramics or glass and then raised by 28% (the median by which the solid metals' calculated surface energies exceed their liquids' measured surface tensions), and were 0.76 J/m² too high on average, most of all on nitrides, SiC and diamond, and their differences were worse than predicting none (1.04 against 0.54 J/m²). The dipole is unchecked. Where two metals' barriers were calculated to differ by 0.65 eV or more, the measured difference was typically a third of that, so a ranking of metals is the calculation's, and may not hold in real contacts. The 25 electron barriers that were calculated at 0.6 eV or less, with 1.5 eV or more for holes, were 0.5 eV too low on average. About a fifth of the library was added after this comparison: most of its magnets, ordered alloys and semimetals, every crystal of over 24 atoms, and those with Pr, Nd or a noble gas. Eleven electron barriers with those metals, seven of them Cr's, were then 0.77 eV off, or 0.43 without Cr on BN, which was 2.2 eV too low. Three more were stopped unfinished.", "properties": {"electron barrier": {"bar": "missed, with an error in a change of substrate of 0.63 eV, against a bar of 0.40 and 1.31 for predicting no change", "least_change_taken_as_resolved": "0.65 eV"}, "hole barrier": {"bar": "missed, with an error in a change of substrate of 0.80 eV, against a bar of 0.40 and 1.71 for predicting no change", "least_change_taken_as_resolved": "0.8 eV"}}, "failed": {"a barrier's change between two metals on one substrate": "an error of 0.44 eV, against a bar of 0.40 and 0.38 for predicting no change", "work of separation": "an error in a change of 1.04 J/m², against a bar of 0.45 and 0.54 for predicting no change"}}, "known_limit": "Against measurements of liquid metals on crystals with a gap, this method's works of separation did worse than predicting no change. They are those of ideal, clean faces, and can be many times the measured ones, above all on diamond, SiC and nitrides.", "warnings": ["r²SCAN often makes a magnetic metal's moments too large, as it may Mn₃Ga's.", "Under this face, InGaP₂'s ordered cell has planes with unlike shares of In and Ga, where a random alloy's are alike. So its bare levels and the values belong to this ordering and ending, and needn't be the alloy's.", "InGaP₂ is a small ordered cell, which stands for a crystal whose mixed atoms are usually disordered. Its gap and band edges may differ from a random one's by a few tenths of an eV.", "Nothing tests how far the two crystals would react in time, or whether this interface could be grown. Other faces, endings or oxygen contents can give very different values."], "substrate": {"formula": "InGaP2", "space_group": "P-4m2", "lattice_lengths_A": [3.985, 3.985, 5.709], "face": "(100)", "cells_in_the_ending": 1, "outer_planes_before_relaxing": "GaP, InP at 2.0 Å", "on_the_relaxed_bare_face": "each element's outermost atom lies at a depth of 0.0 Å for P, 0.7 Å for Ga and 2.1 Å for In", "hse06_gap_eV": 1.78, "r2scan_rvv10_gap_without_spin_orbit_coupling_eV": 1.39, "spin_orbit_coupling_included": true, "bare_ionisation_energy_eV": 5.76, "bare_electron_affinity_eV": 3.98}, "film": {"formula": "Mn3Ga", "space_group": "I4/mmm", "lattice_lengths_A": [3.802, 3.802, 7.279], "face": "(001)", "cells_in_the_ending": 1, "outer_planes_before_relaxing": "Mn₂, MnGa at 1.8 Å", "on_the_relaxed_bare_face": "each element's outermost atom lies at a depth of 0.0 Å for Mn and 1.9 Å for Ga", "note": "The lattice lengths are the unstrained crystal's, and the bare levels the strained film's.", "bare_work_function_eV": 4.22}, "fit": "3 cells of Mn₃Ga(001) on 2 of InGaP₂(100), with [100] along [010], in 45.5 Å² and 96 atoms; the film is strained by +4.8% and +0.1% in the plane and −2.7% along its normal", "values": {"electron_barrier_eV": 0.75, "hole_barrier_eV": 1.03, "work_of_separation_J_per_m2": 2.18, "shortest_distance_across_A": 2.34, "interface_dipole_eV": -0.51}, "standard_errors": {"work_of_separation_J_per_m2": 0.02, "electron_barrier_eV": 0.17, "hole_barrier_eV": 0.17, "shortest_distance_across_A": 0.01}, "definitions": {"electron_barrier_eV": "The substrate's conduction edge less the Fermi level.", "hole_barrier_eV": "The Fermi level less the substrate's valence edge.", "work_of_separation_J_per_m2": "The energy to part the interface into two relaxed slabs, with the film still strained.", "shortest_distance_across_A": "The shortest distance between an atom of the substrate and one of the film.", "interface_dipole_eV": "How far joining raises the film's levels against the substrate's, from where a common vacuum level puts them.", "standard_errors": "Rough allowances for tied endings, a field in a slab, charge in r²SCAN's bands or a semimetal's gap on the k-mesh. They aren't statistical, and leave out the method's own error."}, "search": ["the learned potential PET-MAD, with D3's dispersion, relaxed 32 placings of 4 pairs of endings, and has a work of separation of 3.42 J/m² for this one", "InGaP₂ ends, before relaxing and in one cell of its face, in GaP, InP at 2.0 Å", "Mn₃Ga ends, before relaxing and in one cell of its face, in Mn₂, MnGa at 1.8 Å", "InGaP₂'s indices are on its ordered cell's axes, and its (100) is the (110) face of its parent zincblende", "the potential has no spin, and was given V in place of Mn", "in the search, magnetic Mn₃Ga kept its bulk's structure throughout"], "other_endings": ["in the same DFT with InGaP₂ ending in InP, GaP at 2.0 Å, which ranks 0.04 J/m² behind: electron barrier 1.10 eV, hole barrier 0.68 eV, dipole −0.52 eV and work of separation 2.14 J/m², with a bare ionisation energy of 5.42 eV for InGaP₂ and Mn–P nearest across (its joined cell's furthest atom, of In, moved 2.08 Å; less sure, for a rearranged joined cell)", "another pair of endings ties with the first, in this ranking or in the potential's alone, so its values could have come first"], "bonding": "shortest distance across 2.34 Å (Mn–P, the film's atom first); contacts within 1.17 times their covalent radii and 0.7 Å of both atoms' shortest: Mn–P 17.6 per nm² at 2.34–2.48 Å, Mn–Ga 17.6 per nm² at 2.49–2.73 Å", "magnetism": ["bulk Mn₃Ga is ferrimagnetic, with 3.7 µB on Mn (opposed) and 2.9 µB on Mn and 2.0 µB for each formula unit, which came lowest from 10 collinear starts in VASP's r²SCAN before it was relaxed, by 82 meV for each magnetic atom; longer and non-collinear orders weren't tried, and the real crystal's may differ", "in our DFT code's spheres, which differ from VASP's, its magnetic atoms nearest the interface have 2.8 to 3.3 µB on Mn, against 4.0 µB on Mn at the bare face; inside the slab they have 3.0 to 3.6 µB on Mn", "with spins started as in the bulk, the joined cell has 24.3 µB, and its parts 30.7"], "moments_of_the_structures_atoms_bohr_magnetons": [0.0, -0.0, -0.0, 0.0, 0.0, -0.0, -0.0, 0.0, 0.0, -0.0, -0.0, 0.0, 0.0, -0.0, -0.0, 0.0, 0.0, -0.0, -0.0, 0.0, 0.0, -0.01, -0.06, -0.03, -0.0, -0.0, -0.0, -0.0, -0.0, -0.0, -0.0, -0.0, 0.0, -0.0, -0.0, 0.0, 0.0, -0.0, -0.0, 0.0, 0.0, -0.0, -0.0, -0.0, 0.01, -0.01, -0.06, -0.08, -4.0, 0.05, 2.61, 3.05, -3.63, -0.09, 2.97, 2.97, -3.65, -0.09, 2.82, 2.8, -3.68, -0.09, 3.19, 3.26, -4.0, 0.05, 2.61, 3.05, -3.62, -0.09, 2.97, 2.98, -3.65, -0.09, 2.82, 2.83, -3.67, -0.1, 3.19, 3.08, -4.0, 0.05, 2.6, 3.05, -3.62, -0.09, 2.97, 2.97, -3.64, -0.09, 2.77, 2.81, -3.64, -0.09, 3.19, 2.8], "structure": {"cell_A": [[3.985, 0.0, 0.0], [0.0, 11.418, 0.0], [0.0, 0.0, 50.4]], "symbols": "In P Ga P In P Ga P In P Ga P In P Ga P In P Ga P In P Ga P In P Ga P In P Ga P In P Ga P In P Ga P In P Ga P In P Ga P Mn Ga Mn Mn Mn Ga Mn Mn Mn Ga Mn Mn Mn Ga Mn Mn Mn Ga Mn Mn Mn Ga Mn Mn Mn Ga Mn Mn Mn Ga Mn Mn Mn Ga Mn Mn Mn Ga Mn Mn Mn Ga Mn Mn Mn Ga Mn Mn", "substrate_atoms": 48, "positions_from_the_learned_potential_A": [[3.98, 11.01, 7.64], [1.99, 3.95, 7.07], [1.99, 2.84, 9.18], [0.0, 1.53, 9.21], [0.0, 11.41, 11.24], [1.99, 4.13, 11.21], [1.99, 2.85, 13.21], [0.0, 1.55, 13.21], [0.0, 0.0, 15.2], [1.99, 4.16, 15.2], [1.99, 2.85, 17.19], [0.0, 1.55, 17.19], [0.0, 0.0, 19.19], [1.99, 4.16, 19.19], [1.99, 2.85, 21.18], [0.0, 1.55, 21.18], [0.0, 0.0, 23.17], [1.99, 4.16, 23.17], [1.96, 2.84, 25.11], [3.95, 1.54, 25.2], [0.04, 0.06, 27.26], [1.99, 4.16, 27.06], [2.79, 3.31, 29.08], [0.95, 1.22, 29.48], [3.98, 5.31, 7.64], [1.99, 9.66, 7.07], [1.99, 8.55, 9.18], [0.0, 7.24, 9.21], [0.0, 5.7, 11.24], [1.99, 9.84, 11.21], [1.99, 8.56, 13.21], [0.0, 7.26, 13.21], [0.0, 5.71, 15.2], [1.99, 9.87, 15.2], [1.99, 8.56, 17.19], [0.0, 7.26, 17.19], [0.0, 5.71, 19.19], [1.99, 9.87, 19.19], [1.99, 8.56, 21.18], [0.0, 7.26, 21.18], [0.0, 5.71, 23.17], [1.99, 9.87, 23.17], [2.02, 8.57, 25.13], [0.04, 7.27, 25.18], [3.94, 5.78, 27.23], [1.99, 9.85, 27.1], [1.15, 8.98, 29.13], [3.02, 6.9, 29.44], [2.98, 3.16, 43.33], [0.99, 1.25, 43.33], [2.98, 1.25, 41.56], [0.99, 3.16, 41.56], [0.99, 1.25, 39.79], [2.98, 3.16, 39.79], [0.99, 3.16, 38.02], [2.98, 1.25, 38.02], [2.98, 3.16, 36.25], [0.99, 1.25, 36.25], [2.98, 1.25, 34.48], [0.99, 3.16, 34.48], [0.99, 1.25, 32.71], [2.98, 3.16, 32.71], [0.99, 3.16, 30.94], [2.98, 1.25, 30.94], [2.98, 10.77, 43.33], [0.99, 8.87, 43.33], [2.98, 8.87, 41.56], [0.99, 10.77, 41.56], [0.99, 8.87, 39.79], [2.98, 10.77, 39.79], [0.99, 10.77, 38.02], [2.98, 8.87, 38.02], [2.98, 10.77, 36.25], [0.99, 8.87, 36.25], [2.98, 8.87, 34.48], [0.99, 10.77, 34.48], [0.99, 8.87, 32.71], [2.98, 10.77, 32.71], [0.99, 10.77, 30.94], [2.98, 8.87, 30.94], [2.98, 6.96, 43.33], [0.99, 5.06, 43.33], [2.98, 5.06, 41.56], [0.99, 6.96, 41.56], [0.99, 5.06, 39.79], [2.98, 6.96, 39.79], [0.99, 6.96, 38.02], [2.98, 5.06, 38.02], [2.98, 6.96, 36.25], [0.99, 5.06, 36.25], [2.98, 5.06, 34.48], [0.99, 6.96, 34.48], [0.99, 5.06, 32.71], [2.98, 6.96, 32.71], [0.99, 6.96, 30.94], [2.98, 5.06, 30.94]], "relaxed_positions_A": [[3.98, 11.01, 7.64], [1.99, 3.95, 7.07], [1.99, 2.84, 9.18], [0.0, 1.53, 9.21], [0.0, 11.41, 11.24], [1.99, 4.13, 11.21], [1.99, 2.85, 13.21], [0.0, 1.55, 13.21], [0.0, 0.0, 15.2], [1.99, 4.16, 15.2], [1.99, 2.85, 17.19], [0.0, 1.55, 17.19], [0.0, 0.0, 19.19], [1.99, 4.16, 19.19], [1.99, 2.85, 21.18], [0.0, 1.55, 21.18], [0.0, 0.0, 23.17], [1.99, 4.16, 23.17], [1.98, 2.85, 25.15], [3.96, 1.54, 25.2], [0.01, 0.06, 27.26], [2.04, 4.18, 27.09], [2.74, 3.32, 29.17], [0.87, 1.22, 29.45], [3.98, 5.31, 7.64], [1.99, 9.66, 7.07], [1.99, 8.55, 9.18], [0.0, 7.24, 9.21], [0.0, 5.7, 11.24], [1.99, 9.84, 11.21], [1.99, 8.56, 13.21], [0.0, 7.26, 13.21], [0.0, 5.71, 15.2], [1.99, 9.87, 15.2], [1.99, 8.56, 17.19], [0.0, 7.26, 17.19], [0.0, 5.71, 19.19], [1.99, 9.87, 19.19], [1.99, 8.56, 21.18], [0.0, 7.26, 21.18], [0.0, 5.71, 23.17], [1.99, 9.87, 23.17], [2.01, 8.57, 25.15], [0.03, 7.27, 25.18], [4.01, 5.78, 27.22], [1.97, 9.87, 27.12], [1.24, 9.0, 29.19], [3.1, 6.85, 29.43], [2.98, 3.15, 43.32], [0.98, 1.25, 43.32], [2.98, 1.25, 41.55], [0.98, 3.15, 41.55], [0.98, 1.25, 39.78], [2.98, 3.15, 39.78], [0.98, 3.15, 38.01], [2.98, 1.25, 38.01], [2.98, 3.15, 36.23], [0.98, 1.25, 36.23], [2.97, 1.24, 34.47], [0.97, 3.16, 34.48], [0.96, 1.26, 32.74], [2.94, 3.15, 32.72], [0.87, 3.19, 30.89], [2.9, 1.25, 30.87], [2.98, 10.76, 43.32], [0.98, 8.86, 43.32], [2.98, 8.86, 41.55], [0.98, 10.76, 41.55], [0.98, 8.86, 39.78], [2.98, 10.76, 39.78], [0.98, 10.76, 38.01], [2.98, 8.86, 38.01], [2.98, 10.76, 36.23], [0.98, 8.86, 36.23], [2.99, 8.86, 34.47], [0.99, 10.75, 34.45], [1.02, 8.84, 32.68], [2.98, 10.75, 32.68], [0.98, 10.76, 30.93], [3.11, 8.82, 30.89], [2.98, 6.95, 43.32], [0.98, 5.05, 43.32], [2.98, 5.05, 41.55], [0.98, 6.95, 41.55], [0.98, 5.05, 39.78], [2.98, 6.95, 39.78], [0.98, 6.95, 38.01], [2.98, 5.05, 38.01], [2.98, 6.95, 36.23], [0.98, 5.05, 36.23], [2.97, 5.05, 34.47], [0.99, 6.95, 34.48], [0.98, 5.05, 32.67], [3.0, 6.95, 32.75], [1.07, 6.9, 30.83], [2.97, 5.06, 30.93]], "largest_force_eV_per_A": 0.077}, "run_times": ["structure search with the learned potential PET-MAD and D3 (96 atoms): 157 s on 16 vCPUs (Intel Xeon).", "r²SCAN+rVV10 potentials and edges of a bulk crystal in our DFT code (4 atoms): 5 s on 16 vCPUs (AMD EPYC).", "HSE06 band edges of a bulk crystal in our DFT code (4 atoms): 8 s on 16 vCPUs (AMD EPYC).", "r²SCAN+rVV10 relaxation of a slab in our DFT code, 5 runs (48 to 96 atoms): 42 to 2,105 s each on 16 vCPUs (AMD EPYC, Intel Xeon).", "r²SCAN+rVV10 single point of a slab in our DFT code, 2 runs (96 atoms): 262 to 497 s each on 60 vCPUs (AMD EPYC).", "r²SCAN+rVV10 single point of a slab in our DFT code, 3 runs (48 atoms): 72 to 95 s each on 16 vCPUs (Intel Xeon)."]}